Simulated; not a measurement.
{"series": "Interstitials at the I2 stacking fault on (0 0 0 1) in wurtzite CdS", "what_changes": "the guest", "about": "These values are gathered from the members' own records, and the series may have further members that aren't given here. A pair of members is compared in the methods that have both. The methods disagree on it if two put it in opposite orders, each by more than any stated margin, and it's otherwise too close to tell if one is within that margin. Signs are counted likewise. A percentage is null where the mean size is within the margin. Agreement between methods doesn't show that they're right.", "quantities": [{"quantity": "the segregation energy on the lowest site found in the fault's own layers, in eV", "methods_and_checks": [{"for": ["interstitial H, at a charge of +1", "interstitial Li, at a charge of +1", "interstitial Na, at a charge of +1", "interstitial Cu, at a charge of +1"], "about": "Each energy is against a site far from the fault, and is negative where the fault binds the guest. The fault is polar: in r²SCAN an electron's potential energy steps by −0.079 eV across it, as the height rises towards the cation face. So a positive guest lies 0.079 eV higher anywhere above the fault, until free carriers screen the step. Its energies are shifted to count from the crystal on the other side, with the repeated cell's own field taken out. Every method takes r²SCAN's step, so they agree more than they otherwise would. r²SCAN relaxed a member in the DFT code, with plane waves and PAW, and any other functional is a single point on that structure, scaled to its own volume but for HSE06 and TASK. No segregation energy has been checked against a measurement."}, {"for": ["interstitial He, neutral"], "about": "Each energy is against a site far from the fault, and is negative where the fault binds the guest. r²SCAN relaxed a member in the DFT code, with plane waves and PAW, and any other functional is a single point on that structure, scaled to its own volume but for HSE06 and TASK. No segregation energy has been checked against a measurement."}], "members": [{"member": "interstitial H, at a charge of +1", "r2SCAN": 0.003, "HSE06": -0.002, "PBEsol": 0.009}, {"member": "interstitial He, neutral", "r2SCAN": 0.128, "HSE06": 0.134, "PBEsol": 0.141}, {"member": "interstitial Li, at a charge of +1", "r2SCAN": -0.19, "HSE06": -0.21, "PBEsol": -0.149}, {"member": "interstitial Na, at a charge of +1", "r2SCAN": 0.34, "HSE06": 0.305, "PBEsol": 0.359}, {"member": "interstitial Cu, at a charge of +1", "r2SCAN": -0.006, "HSE06": -0.027, "PBEsol": -0.005}], "agreement": {"margin": 0.01, "all methods": {"on_each_member's_sign": {"agree": 3, "disagree": 0, "too_close_to_tell": 2}, "on_each_pair's_order": {"agree": 9, "disagree": 0, "too_close_to_tell": 1}}, "HSE06 against r2SCAN": {"on_each_member's_sign": {"agree": 3, "disagree": 0, "too_close_to_tell": 2}, "on_each_pair's_order": {"agree": 9, "disagree": 0, "too_close_to_tell": 1}, "mean_difference": -0.015, "mean_absolute_difference_as_percent_of_the_mean_size": 13.0, "mean_absolute_difference_in_changes_between_members_as_percent_of_their_mean_size": 8.2}, "PBEsol against r2SCAN": {"on_each_member's_sign": {"agree": 3, "disagree": 0, "too_close_to_tell": 2}, "on_each_pair's_order": {"agree": 9, "disagree": 0, "too_close_to_tell": 1}, "mean_difference": 0.016, "mean_absolute_difference_as_percent_of_the_mean_size": 12.0, "mean_absolute_difference_in_changes_between_members_as_percent_of_their_mean_size": 7.8}}}]}